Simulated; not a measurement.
{"property": "ideal tensile strength", "host": "ZnO", "host_structure": "wurtzite", "load": "tension along [2 -1 -1 0]", "hydrostatic_pressure_GPa": -2, "series": ["The ideal strength of wurtzite ZnO in tension along [2 -1 -1 0], by pressure"], "definition": "The crystal is stretched along [2 -1 -1 0], which is z, with its atoms and the other five stresses relaxed. The x axis is along [0 0 0 1]. The pressure, which is negative in tension, is applied first and kept. Strains are from that state, and stresses are beyond it. The ideal strength is the first peak of the true stress against the engineering strain, along a path that keeps the cell's periodicity and the symmetry that the load leaves. It is an upper bound for a crystal with no defects, and real ones usually fail far below it.", "method": "r²SCAN, PBEsol and RPBE each relaxed the crystal and followed its own path, in VASP 6.6.1 (a patched build), in a cell of 4 atoms with 3,000 k-points and Gaussian smearing of 0.1 eV. All values are from plane waves to 600 eV and the PAW datasets Zn_GW and O_GW_new. Stresses were corrected for the basis's Pulay stress. An optimiser of ours relaxed whatever the load's symmetry leaves free, until what was left should change the stress by about 1% or 0.02 GPa, though a point, even the peak, can be some 6% high where the crystal is about to give way. The highest point was then nudged, within that symmetry, and relaxed again more tightly. A fall of under 2% or 0.03 GPa isn't counted as a peak. The peak is the highest calculated point, so its strain can be off by half a step, and its stress can be about 2% low. HSE06 is a single point at r²SCAN's peak, on 144 k-points. Its stress is the slope of its energy along that path, with r²SCAN's change to the finer mesh added, so it only estimates its own peak. The runs had no spin. r²SCAN's path was tested near its highest stress, and further back if it was unstable there. The test took the phonons by finite displacements (Phonopy), at the 8 wavevectors of a supercell of 32 atoms with 64 k-points, and long waves in every direction from the elastic constants under that stress. It misses instabilities at other wavevectors, and any that has healed by that strain. Wavevectors are in the conventional cell's reciprocal vectors. Gaps are those on the k-mesh. There is no spin–orbit coupling, zero-point motion or temperature.", "known_errors": "Values of this sort haven't been checked against measurements. In a sample of cases, a finer k-mesh with less smearing moved most peaks by under 1%, but several metals' by up to 7%. Where a curve pauses, the mesh can also decide whether that pause counts as the first peak, and so change the value severalfold. Single points in a second code, our DFT code, on the same structures gave most peak stresses within 2%, and all over 1 GPa within 6%. Where PBEsol's peak was estimated in the same way as HSE06's, as a test, it missed that functional's own by 1% at the median, but by over 10% in a few cases.", "peak_stress_GPa": {"r2SCAN": 17.3, "PBEsol": 17.6, "RPBE": 17.4, "HSE06": 19.9}, "agreement": "The methods span 2.6 GPa, or 14% of their mean size.", "strain_at_the_peak_percent": {"r2SCAN": 18.2, "PBEsol": 20.0, "RPBE": 23.8}, "how_the_path_ends": {"r2SCAN, PBEsol and RPBE": "The stress passes through a smooth peak."}, "earlier_instability": "In r²SCAN no tested phonon or long wave is clearly unstable at a strain of 17.5%, where the stress is 98% of its highest.", "unstrained_crystal": {"space_group": "P6_3mc (186)", "conventional_cell_to_which_the_indices_refer": {"r2SCAN": {"a_ang": 3.255, "c_ang": 5.242, "gamma": 120.0}, "PBEsol": {"a_ang": 3.247, "c_ang": 5.243, "gamma": 120.0}, "RPBE": {"a_ang": 3.34, "c_ang": 5.389, "gamma": 120.0}}, "structure_r2SCAN": {"cell_ang": [[0.0, 0.0, 3.255], [0.0, -2.819, -1.627], [5.242, 0.0, 0.0]], "atoms_ang": ["Zn -0.007 -1.879 0.000", "Zn 2.614 -0.940 1.627", "O 1.984 -1.879 0.000", "O 4.605 -0.940 1.627"]}}, "path_r2SCAN": {"columns": ["strain_percent", "stress_GPa", "enthalpy_meV_per_atom", "volume_change_percent", "strain_along_x_percent", "strain_along_y_percent", "the_Zn–O_bond_that_stretches_most_ang", "gap_eV"], "rows": ["0.0 | 0.0 | 0.0 | 0.0 | 0.0 | 0.0 | 1.982 | 1.21", "1.0 | 1.24 | 0.5 | 0.3 | -0.3 | -0.5 | 1.984 | 1.19", "2.5 | 3.01 | 2.9 | 0.6 | -0.7 | -1.2 | 1.988 | 1.17", "5.0 | 5.97 | 11.1 | 1.1 | -1.4 | -2.4 | 1.996 | 1.15", "7.5 | 8.7 | 24.3 | 1.3 | -2.3 | -3.5 | 2.005 | 1.13", "10.0 | 11.3 | 41.9 | 1.4 | -3.2 | -4.8 | 2.016 | 1.11", "12.5 | 13.7 | 63.3 | 1.2 | -4.0 | -6.2 | 2.03 | 1.1", "15.0 | 15.7 | 87.8 | 0.8 | -5.1 | -7.6 | 2.044 | 1.11", "17.5 | 17.0 | 114.4 | -0.2 | -6.5 | -9.2 | 2.056 | 1.14", "18.2 | 17.3 | 122.5 | -0.6 | -6.8 | -9.8 | 2.06 | 1.15", "20.0 | 16.6 | 141.3 | -2.5 | -9.3 | -10.4 | 2.06 | 1.23"]}, "tests_of_stability_r2SCAN": {"columns": ["strain_percent", "lowest_phonon", "stiffness_of_the_softest_long_wave_GPa"], "rows": ["17.5 | 2.06 THz at q = (0.5, 0, 0) | 10.6"]}, "path_PBEsol_strain_percent_and_stress_GPa": "0.0 0.02; 1.0 1.19; 2.5 2.94; 5.0 5.86; 7.5 8.61; 10.0 11.3; 12.5 13.7; 15.0 15.7; 17.5 17.3; 20.0 17.6; 20.6 17.5; 21.2 15.1", "path_RPBE_strain_percent_and_stress_GPa": "0.0 0.01; 1.0 1.15; 2.5 2.89; 5.0 5.62; 7.5 8.22; 10.0 10.6; 12.5 12.6; 15.0 14.4; 17.5 15.8; 20.0 16.8; 22.5 17.3; 23.8 17.4; 25.0 17.3; 26.2 17.1", "at_the_highest_stress_r2SCAN": {"space_group": "Cmc2_1 (36)", "stresses_xx_yy_zz_yz_xz_xy_GPa_tension_positive": [0.01, 0.04, 17.3, 0.0, 0.0, 0.0], "bonds_in_the_cell_with_their_lengths_unstrained_and_here_ang": ["4 Zn–O: 1.98 to 2.06", "2 Zn–O: 1.98 to 2.01", "2 Zn–O: 1.99 to 2.00"], "structure": {"cell_ang": [[0.0, 0.0, 3.849], [0.0, -2.543, -1.924], [4.886, 0.0, 0.0]], "atoms_ang": ["Zn -0.079 -1.617 0.000", "Zn 2.364 -0.926 1.924", "O 1.921 -1.512 0.000", "O 4.364 -1.031 1.924"]}}, "gaps_there_on_HSE06's_mesh_eV": {"HSE06": 2.29, "r2SCAN": 1.15}, "run_times": ["r²SCAN relaxation of the crystal, in VASP, 2 runs (4 atoms): 152 to 609 s each on 16 vCPUs (AMD EPYC, Intel Xeon).", "r²SCAN relaxations along the path, in VASP, 3 runs (4 atoms): 733 to 1,257 s each on 16 vCPUs (AMD EPYC, Intel Xeon).", "HSE06 single point at the peak, in VASP (4 atoms): 1,000 s on 32 vCPUs (AMD EPYC).", "r²SCAN single point at the peak, in VASP (4 atoms): 36 s on 16 vCPUs (AMD EPYC).", "r²SCAN phonons and stiffness of the unstrained crystal, in VASP (32 atoms): 4,024 s on 32 vCPUs (AMD EPYC).", "r²SCAN phonons and stiffness of the strained crystal, in VASP (32 atoms): 3,757 s on 32 vCPUs (AMD EPYC).", "PBEsol relaxation of the crystal, in VASP (4 atoms): 59 s on 16 vCPUs (AMD EPYC).", "PBEsol relaxations along the path, in VASP (4 atoms): 990 s on 16 vCPUs (AMD EPYC).", "RPBE relaxation of the crystal, in VASP (4 atoms): 66 s on 16 vCPUs (AMD EPYC).", "RPBE relaxations along the path, in VASP (4 atoms): 1,116 s on 16 vCPUs (AMD EPYC)."]}